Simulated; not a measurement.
{"series": "Adsorption of OHx on fluorinated monoclinic ZrO₂(-111), with 18.0 F per nm²", "what_changes": "the number of H", "about": "These values are gathered from the members' own records, and the series may have further members that aren't given here. A pair of members is compared in the methods that have both. The methods disagree on it if two put it in opposite orders, each by more than any stated margin, and it's otherwise too close to tell if one is within that margin. Signs are counted likewise. A percentage is null where the mean size is within the margin. Agreement between methods doesn't show that they're right.", "quantities": [{"quantity": "adsorption energy, in eV", "methods_and_checks": ["Plane-wave PAW DFT, with one adsorbate in a periodic slab's cell. A learned potential proposed the poses, r²SCAN+rVV10 relaxed the best, and the other functionals took its lowest structure, which they relaxed again on metals and left as it was elsewhere, so another form may be lower in them. Each value is for the lowest structure found in which the adsorbate stays whole, counted from the clean slab and the free adsorbate, and is negative for binding. A member that reacted in every start, or in effect in its lowest structure, is missing. Reactions weren't searched for and no barrier was calculated, so a member with no remark on a lower product may be only metastable too. Members can also differ in their cell, as each one's coverage shows, and unlike surfaces in their slab's thickness and in how fully they're ended."], "members": [{"member": "O", "note": "0.8 per nm²; O bonded to the surface's Zr at 2.24 Å, with 2 Zr–O and 2 Zr–F bonds of the slab opened, reaching below the outermost atoms; counted from a metastable form of the clean slab; its class is unchecked against measurements", "r²SCAN+rVV10": -1.73, "rev-vdW-DF2": -2.1, "RPBE-D3": -1.73, "HSE06-D3": -1.42, "ωB97M-V": -1.59}, {"member": "OH", "note": "0.8 per nm²; O bonded to the surface's Zr at 2.27 Å, hydrogen-bonded; counted from a metastable form of the clean slab; its class is unchecked against measurements", "r²SCAN+rVV10": -0.83, "rev-vdW-DF2": -0.79, "RPBE-D3": -0.45, "HSE06-D3": -0.66, "ωB97M-V": -0.69}, {"member": "H2O", "note": "0.8 per nm²; O bonded to the surface's Zr at 2.31 Å, hydrogen-bonded, with 1 Zr–F bond of the slab opened; counted from a metastable form of the clean slab; its class is unchecked against measurements", "r²SCAN+rVV10": -1.11, "rev-vdW-DF2": -0.95, "RPBE-D3": -0.73, "HSE06-D3": -1.1, "ωB97M-V": -1.11}], "agreement": {"margin": 0.05, "all methods": {"on_each_member's_sign": {"agree": 3, "disagree": 0}, "on_each_pair's_order": {"agree": 3, "disagree": 0}}, "rev-vdW-DF2 against r²SCAN+rVV10": {"on_each_member's_sign": {"agree": 3, "disagree": 0}, "on_each_pair's_order": {"agree": 3, "disagree": 0}, "mean_difference": -0.0567, "mean_absolute_difference_as_percent_of_the_mean_size": 15.5, "mean_absolute_difference_in_changes_between_members_as_percent_of_their_mean_size": 58.9}, "RPBE-D3 against r²SCAN+rVV10": {"on_each_member's_sign": {"agree": 3, "disagree": 0}, "on_each_pair's_order": {"agree": 3, "disagree": 0}, "mean_difference": 0.253, "mean_absolute_difference_as_percent_of_the_mean_size": 20.7, "mean_absolute_difference_in_changes_between_members_as_percent_of_their_mean_size": 42.2}, "HSE06-D3 against r²SCAN+rVV10": {"on_each_member's_sign": {"agree": 3, "disagree": 0}, "on_each_pair's_order": {"agree": 3, "disagree": 0}, "mean_difference": 0.163, "mean_absolute_difference_as_percent_of_the_mean_size": 13.4, "mean_absolute_difference_in_changes_between_members_as_percent_of_their_mean_size": 33.3}, "ωB97M-V against r²SCAN+rVV10": {"on_each_member's_sign": {"agree": 3, "disagree": 0}, "on_each_pair's_order": {"agree": 3, "disagree": 0}, "mean_difference": 0.0933, "mean_absolute_difference_as_percent_of_the_mean_size": 7.6, "mean_absolute_difference_in_changes_between_members_as_percent_of_their_mean_size": 15.6}}}]}